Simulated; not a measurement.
{"property": "local vibrational modes of a defect", "host": "monoclinic ZrO₂", "formula": "ZrO2", "defect": "Nb on a site of Zr paired with an interstitial H", "symbol": "Nb_Zr–H_i", "charge": "+1", "space_group_of_the_host": "P2_1/c", "series": ["Local modes of an interstitial H paired with another defect, in monoclinic ZrO₂", "Local modes of Nb_Zr–H_i in monoclinic ZrO₂, by charge", "Local modes of Nb_Zr–H_i(+1) across hosts"], "method": "Every value is calculated by DFT, and not measured, in the plane-wave PAW program VASP 6.6.1, and is in the meta-GGA r²SCAN unless it's under another method's name. The cell has 72 sites, on the lattice of r²SCAN in our DFT code, with one mean-value k-point, a cutoff of 500 eV and the PAW files H_GW, Nb_sv_GW, O_GW_new and Zr_sv_GW. Its charge has a uniform background, and its forces no correction for that. Each run began with a rough one in PBEsol, from neutral atoms, whose mismatch in charge can set off a BRMIX warning there. The form and spin that it starts from were the lowest at this charge in HSE06, in a search of many sites, shapes and spins in our DFT code, on an earlier build, in which this charge is stable for some Fermi levels. That leaves out states whose carrier spreads into the host's bands. Such a search misses a lower form in about 4% of cases. r²SCAN relaxed that start, and moved the light atom (H#1) by ±0.02 Å along three axes. The other force constants began as the perfect supercell's in r²SCAN, with guessed springs for new bonds. Those that a local mode needs were then calculated, by further moves along it, until at least 95% of it lay along calculated moves. That analysis is by our own code. To compare methods, the screened hybrid HSE06 and the GGAs PBEsol and RPBE were each set to relax the defect in that cell, and to move it there along the highest of those modes, up to three (only the highest of a degenerate set), allowing for a small change in their shape. All keep that one lattice. Each method's own would change its values. A stretch's anharmonic levels solve Schrödinger's equation on r²SCAN's curve along that mode alone. That leaves out its coupling to bends, rotation and the neighbours' own motion, which matters most for H between two atoms or in a strong hydrogen bond. There is no dispersion term, spin–orbit coupling, temperature or zero-point expansion of the lattice.", "lab_check": "For modes of H, r²SCAN passed a check against 43 measured lines, mostly stretches, in Si, Ge, III–V and II–VI compounds and oxides. Taking the anharmonic fundamental where one is given, it was 3.3% off on average and 12% at worst, and its changes between defects in one host were 15% off, with the right sign in all 61 that were over 3%. Ten of those stretches have only a harmonic value, which was 5% too high on average. With the same anharmonic shifts, HSE06 was about 4% off (mostly too high), PBEsol 6% (mostly too low) and RPBE 3%. Over both H and heavier atoms, 45 isotope shifts were 4.6% off. Most of the measured lines were read in abstracts, reviews and tables, and no mode in a gap of the host's bands was among them.", "known_error": "In 95 defects in oxides, nitrides and other crystals with wide gaps, a cell of about twice this size changed local modes by 0.5% on average and 2.6% at most, but for one that relaxed otherwise. A 2×2×2 k-mesh changed those of about 120 defects by 0.2% on average and 3% at most. Harder PAW files at 950 eV changed 115 defects' modes by 0.5% on average and 7% at most. Moving every atom changed three defects' by at most 0.2%. A mode near a band's edge can count as local in one cell and not in another, and one can be missed if it's weakly localised, above all in a gap, or if it lies mostly on a displaced neighbour. Under 1,000 cm⁻¹ HSE06's values, which come from its forces, are now and then rough. ", "definitions": "A local mode here lies outside the perfect crystal's phonon bands (over 1% above their top, or in a gap and 2.5% clear of them), and has at least 30% of its kinetic energy on the light atoms and their neighbours. The defect's other atoms may have modes of their own, which are given apart, and only where they were calculated and lie over 2% above the bands. The point group is that of the atoms within about 3 Å of the defect, to 0.05 Å. Modes that it makes degenerate are given as one, at their mean, since the cell's shape and its k-points can split them, and can lower the point group too. Wavenumbers are harmonic unless they're called anharmonic, and are for each element's commonest isotope. Whether a mode shows in infrared absorption or Raman scattering isn't calculated. A light atom's force constants and own wavenumbers are with every other atom held, along its three principal axes, and aren't lines of a spectrum. Its quartiles are those of the wavenumbers among which its kinetic energy along that axis is shared once all atoms move. Inside the host's bands these are rough, since they rest mostly on the perfect crystal's force constants, and are no sharp lines. A small v is a vacancy.", "notes": ["In the search this charge was stable over less than 0.15 eV of Fermi levels in HSE06 and not stable in r²SCAN, so it may not occur in equilibrium."], "structure_in_r²SCAN": {"shape": "One Nb lies on a 7-fold site of Zr, with 7 O at 2.05 to 2.21 Å and 1 H at 2.36 Å. One H lies between the sites, with 1 O at 0.98 Å. Those two atoms are 2.36 Å apart.", "point_group": "C1", "atoms_Å": {"H#1": "0.000 0.000 0.000", "O#2": "0.411 -0.771 -0.440", "Nb#3": "2.327 0.205 -0.360", "O#4": "1.023 1.618 0.361"}, "largest_force_left_eV/Å": 0.009}, "electrons_in_r²SCAN": {"net_spin_μB": 1, "moments_in_the_atoms'_spheres_μB": {"Nb#3": 0.69}, "least_gap_within_one_spin_at_the_k_point_eV": 0.77, "energies_of_other_net_spins_above_it_unrelaxed_eV": {"3 μB": 3.94}}, "top_of_the_host's_phonon_bands_in_r²SCAN": "806 cm⁻¹, from the force constants of a perfect cell of 144 sites. Those lack the long-range field of the longest longitudinal optical waves, which may lie higher, or in a gap. Without that field a gap among the optical bands can also close, and a mode in it then isn't listed.", "local_modes": [{"r²SCAN_wavenumber_cm⁻¹": 3479, "degeneracy": 1, "lies": "331% above the host's phonon bands", "motion": "It mainly stretches O#2–H#1.", "shares_of_its_kinetic_energy": {"H#1": 0.94, "O#2": 0.06}, "moves_for_a_longest_of_1": {"H#1": "-0.45 0.77 0.46", "O#2": "0.03 -0.05 -0.03"}, "changes_of_bonds_with_those_moves": {"H#1–O#2": 1.06, "H#1–Nb#3": 0.44}, "isotopes_in_r²SCAN": [{"change": "D in place of H at H#1", "wavenumber_cm⁻¹": 2530, "shift_cm⁻¹": -948.6, "ratio_of_H's_to_D's": 1.375}, {"change": "¹⁸O in place of ¹⁶O at O#2", "wavenumber_cm⁻¹": 3468, "shift_cm⁻¹": -11.0}], "anharmonic_in_r²SCAN": {"fundamental_cm⁻¹": 3270, "change_from_the_harmonic_%": -6.0, "first_overtone_cm⁻¹": 6315, "fundamental_with_D_cm⁻¹": 2422, "ratio_of_H's_to_D's": 1.351, "change_in_O#2–H#1_in_Å_and_energy_in_eV": ["-0.257 2.888", "-0.129 0.488", "0.000 0.000", "0.129 0.257", "0.257 0.765", "0.386 1.289", "0.514 1.728"], "notes": ["Of the terms that are left out, the neighbours' giving way to its mean pull would by itself lower it by roughly 1%."]}, "by_method_cm⁻¹": {"r²SCAN": 3479, "HSE06": 3546, "PBEsol": 3255, "RPBE": 3401}, "methods'_range_as_%_of_their_mean": 8.5}, {"r²SCAN_wavenumber_cm⁻¹": 952, "degeneracy": 1, "lies": "18% above the host's phonon bands", "motion": "H#1 moves across its bond to O#2: a bend, or wag.", "shares_of_its_kinetic_energy": {"H#1": 0.91, "O#2": 0.05}, "moves_for_a_longest_of_1": {"H#1": "-0.80 -0.56 0.21", "O#2": "0.03 0.05 0.00"}, "changes_of_bonds_with_those_moves": {"H#1–Nb#3": 0.88}, "isotopes_in_r²SCAN": [{"change": "D in place of H at H#1", "no_value": "It then mixes with other modes, or no longer counts as local."}, {"change": "¹⁸O in place of ¹⁶O at O#2", "wavenumber_cm⁻¹": 950, "shift_cm⁻¹": -2.4}], "by_method_cm⁻¹": {"r²SCAN": 952, "HSE06": 980, "PBEsol": 910, "RPBE": 919}, "methods'_range_as_%_of_their_mean": 7.5}], "light_atoms_in_r²SCAN": [{"atom": "H#1", "neighbours_Å": {"O#2": 0.979, "Nb#3": 2.363}, "angle_between_them_°": 66, "nearest_N_O_or_F_that_it_faces": "O#4, at 1.95 Å from it and 2.59 Å from O#2, with an angle of 121° at the H", "principal_axes": [{"axis": "-0.45 0.77 0.46", "force_constant_eV/Å²": 42.3, "own_wavenumber_cm⁻¹": 3379, "quartiles_cm⁻¹": [3480, 3480, 3480]}, {"axis": "0.79 0.58 -0.19", "force_constant_eV/Å²": 3.16, "own_wavenumber_cm⁻¹": 923, "quartiles_cm⁻¹": [950, 950, 950]}, {"axis": "0.41 -0.28 0.87", "force_constant_eV/Å²": 2.09, "own_wavenumber_cm⁻¹": 751, "quartiles_cm⁻¹": [760, 790, 790]}], "harmonic_zero_point_energy_saved_by_D_meV": 89}], "bonds_by_method_Å": {"H#1–O#2": {"r²SCAN": 0.979, "HSE06": 0.975, "PBEsol": 0.998, "RPBE": 0.985}, "H#1···O#4": {"r²SCAN": 1.948, "HSE06": 1.938, "PBEsol": 1.894, "RPBE": 1.952}}, "host_crystal": {"primitive_cell_Å": ["5.1534 0.0000 -0.0098", "0.0000 5.2249 0.0000", "-0.8617 0.0000 5.2606"], "supercell_matrices": {"72 sites": [[-1, 1, 1], [-1, -1, 1], [1, 0, 2]]}}, "run_times": ["r²SCAN relaxation, force constants and local modes, in VASP, in the small cell (73 atoms): 4,130 s on 16 vCPUs (Intel Xeon).", "HSE06 relaxation and displacements, in VASP, in the small cell (73 atoms): 10,731 s on 32 vCPUs (AMD EPYC).", "PBEsol relaxation and displacements, in VASP, in the small cell (73 atoms): 1,046 s on 16 vCPUs (Intel Xeon).", "RPBE relaxation and displacements, in VASP, in the small cell (73 atoms): 723 s on 16 vCPUs (AMD EPYC).", "r²SCAN single point at another spin, in VASP, in the small cell (73 atoms): 226 s on 16 vCPUs (Intel Xeon)."]}